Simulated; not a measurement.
{"material": "Pm-3m MgPd(100) on Fd-3m Lu₂Ti₂O₇(100)", "family": "metals on semiconductors and insulators", "design": {"substrate": "Lu2Ti2O7", "film": "MgPd", "fit": 1}, "method": "One abrupt interface between two stoichiometric slabs in vacuum, at 0 K, with the film strained to the substrate. Indices are on the axes of each space group's standard setting. Each crystal was relaxed beforehand in r²SCAN+rVV10 in VASP. The learned potential PET-MAD ranked its faces and endings, and with D3 chose the arrangement, and but for magnetic metals and some other magnets set the film's thinning and inner displacements and each slab's far face, which DFT holds as they are. r²SCAN+rVV10 in our DFT code (PAW, 480 eV, dipole correction) relaxed up to 6 Å on each side of the interface, and the same atoms of each slab alone, for up to three pairs of endings. The values are those of the pair with the highest work of separation less the cost of its two cuts, which is the potential's less what the bare slabs gain in DFT. Band edges are those of the unstrained bulk crystals in HSE06, plus any spin–orbit shift from r²SCAN in VASP, lined up by the atoms' potentials in each slab's middle, and followed to the interface along any field there.", "check_against_measurements": {"summary": "The barriers were compared with published measurements on 249 pairs, whatever face was measured and with a pair's two barriers related by its measured gap, and were 0.45 eV off for electrons and 0.53 for holes (root mean square), with the largest misses on wide gaps. Their differences between two substrates under one metal beat predicting none, though for electrons only narrowly without the gaps of over 5 eV, but those between two metals on one substrate didn't: they were 0.44 eV off against 0.38, though 70% of those measured at 0.2 eV or more had the right sign. The works were compared with those of 62 pairs, mostly from liquid drops on ceramics or glass and then raised by 28% (the median by which the solid metals' calculated surface energies exceed their liquids' measured surface tensions), and were 0.76 J/m² too high on average, most of all on nitrides, SiC and diamond, and their differences were worse than predicting none (1.04 against 0.54 J/m²). The dipole is unchecked. Where two metals' barriers were calculated to differ by 0.65 eV or more, the measured difference was typically a third of that, so a ranking of metals is the calculation's, and may not hold in real contacts. The 25 electron barriers that were calculated at 0.6 eV or less, with 1.5 eV or more for holes, were 0.5 eV too low on average. About a fifth of the library was added after this comparison: most of its magnets, ordered alloys and semimetals, every crystal of over 24 atoms, and those with Pr, Nd or a noble gas. Eleven electron barriers with those metals, seven of them Cr's, were then 0.77 eV off, or 0.43 without Cr on BN, which was 2.2 eV too low. Three more were stopped unfinished.", "properties": {"electron barrier": {"bar": "missed, with an error in a change of substrate of 0.63 eV, against a bar of 0.40 and 1.31 for predicting no change", "least_change_taken_as_resolved": "0.65 eV"}, "hole barrier": {"bar": "missed, with an error in a change of substrate of 0.80 eV, against a bar of 0.40 and 1.71 for predicting no change", "least_change_taken_as_resolved": "0.8 eV"}}, "failed": {"a barrier's change between two metals on one substrate": "an error of 0.44 eV, against a bar of 0.40 and 0.38 for predicting no change", "work of separation": "an error in a change of 1.04 J/m², against a bar of 0.45 and 0.54 for predicting no change"}}, "known_limit": "Against measurements of liquid metals on crystals with a gap, this method's works of separation did worse than predicting no change. They are those of ideal, clean faces, and can be many times the measured ones, above all on diamond, SiC and nitrides. Where our DFT code holds a lanthanide's 4f shell in the core, it uses pslibrary's PAW files with an added f projector. That projector was set by agreement with VASP, so a repeat in VASP isn't wholly independent.", "warnings": ["The 4f electrons of Lu are held in the core, as for a trivalent atom, by pslibrary's PAW files with an added f projector that was set by agreement with VASP.", "Nothing tests how far the two crystals would react in time, or whether this interface could be grown. Other faces, endings or oxygen contents can give very different values."], "caution": "Some of these results are doubtful; see the notes after them.", "substrate": {"formula": "Lu2Ti2O7", "space_group": "Fd-3m", "lattice_lengths_A": [9.937, 9.937, 9.937], "face": "(100)", "cells_in_the_ending": 1, "outer_planes_before_relaxing": "O₂, LuTi at 1.2 Å, O at 2.1 Å, O₃ at 2.5 Å (the cut goes through a plane of O₅, and leaves it partly filled, with O₂)", "on_the_relaxed_bare_face": "each element's outermost atom lies at a depth of 0.0 Å for O, 0.9 Å for Ti and 0.9 Å for Lu", "hse06_gap_eV": 4.27, "r2scan_rvv10_gap_without_spin_orbit_coupling_eV": 3.05, "spin_orbit_coupling_included": true, "bare_ionisation_energy_eV": 8.98, "bare_electron_affinity_eV": 4.71}, "film": {"formula": "MgPd", "space_group": "Pm-3m", "lattice_lengths_A": [3.142, 3.142, 3.142], "face": "(100)", "cells_in_the_ending": 1, "outer_planes_before_relaxing": "Mg, Pd at 1.6 Å", "on_the_relaxed_bare_face": "each element's outermost atom lies at a depth of 0.0 Å for Mg and 1.5 Å for Pd", "note": "The lattice lengths are the unstrained crystal's, and the bare levels the strained film's.", "bare_work_function_eV": 3.11}, "fit": "5 cells of MgPd(100) on 1 of Lu₂Ti₂O₇(100), with [02-1] along [011], in 49.4 Å² and 128 atoms; the film is strained by +0.0% and +0.0% in the plane and +0.1% along its normal", "values": {"electron_barrier_eV": 0.84, "hole_barrier_eV": 3.43, "work_of_separation_J_per_m2": 1.41, "shortest_distance_across_A": 1.96, "interface_dipole_eV": -2.44}, "standard_errors": {}, "definitions": {"electron_barrier_eV": "The substrate's conduction edge less the Fermi level.", "hole_barrier_eV": "The Fermi level less the substrate's valence edge.", "work_of_separation_J_per_m2": "The energy to part the interface into two relaxed slabs, with the film still strained.", "shortest_distance_across_A": "The shortest distance between an atom of the substrate and one of the film.", "interface_dipole_eV": "How far joining raises the film's levels against the substrate's, from where a common vacuum level puts them."}, "search": ["the learned potential PET-MAD, with D3's dispersion, relaxed 48 placings of 4 pairs of endings, and has a work of separation of 1.75 J/m² for this one", "Lu₂Ti₂O₇ ends, before relaxing and in one cell of its face, in O₂, LuTi at 1.2 Å, O at 2.1 Å, O₃ at 2.5 Å (the cut goes through a plane of O₅, and leaves it partly filled, with O₂)", "MgPd ends, before relaxing and in one cell of its face, in Mg, Pd at 1.6 Å"], "other_endings": ["in the same DFT with Lu₂Ti₂O₇ ending in O, LuTi at 1.2 Å, O at 2.1 Å, O₄ at 2.5 Å (the cut goes through a plane of O₅, and leaves it partly filled, with O) and MgPd ending in Pd, Mg at 1.6 Å, which ranks 0.18 J/m² behind: electron barrier 1.10 eV, hole barrier 3.18 eV, dipole +0.58 eV and work of separation 1.13 J/m², with a bare ionisation energy of 7.16 eV for Lu₂Ti₂O₇, a bare work function of 4.57 eV for MgPd and Mg–O nearest across (its joined cell's furthest atom, of Pd, moved 1.11 Å)", "in the same DFT with Lu₂Ti₂O₇ ending in O, LuTi at 1.2 Å, O at 2.1 Å, O₄ at 2.5 Å (the cut goes through a plane of O₅, and leaves it partly filled, with O), which ranks 0.43 J/m² behind: electron barrier 0.68 eV, hole barrier 3.59 eV, dipole −0.46 eV and work of separation 0.87 J/m², with a bare ionisation energy of 7.16 eV for Lu₂Ti₂O₇ and Mg–O nearest across (its joined cell's furthest atom, of O, moved 0.70 Å)"], "bonding": "shortest distance across 1.96 Å (Mg–O, the film's atom first); contacts within 1.17 times their covalent radii and 0.7 Å of both atoms' shortest: Mg–O 8.1 per nm² at 1.96–2.06 Å", "structure": {"cell_A": [[7.027, 0.0, 0.0], [0.0, 7.027, 0.0], [0.0, 0.0, 48.0]], "symbols": "O O Lu Ti O O O O O Lu Lu Ti Ti O O O O O O O Lu Lu Ti Ti O O O O O O O Lu Lu Ti Ti O O O O O O O Lu Lu Ti Ti O O O O O O O Lu Lu Ti Ti O O O O O O O Lu Lu Ti Ti O O O O O O O Lu Lu Ti Ti O O O O O Lu Ti O O Pd Mg Pd Mg Pd Mg Pd Mg Pd Mg Pd Mg Pd Mg Pd Mg Pd Mg Pd Mg Pd Mg Pd Mg Pd Mg Pd Mg Pd Mg Pd Mg Pd Mg Pd Mg Pd Mg Pd Mg", "substrate_atoms": 88, "positions_from_the_learned_potential_A": [[4.75, 1.93, 6.84], [4.76, 5.1, 6.85], [5.2, 0.0, 7.78], [4.7, 3.51, 7.73], [3.22, 3.51, 8.93], [3.66, 0.0, 9.14], [5.64, 4.78, 9.13], [5.64, 2.24, 9.12], [6.99, 7.02, 9.47], [3.58, 1.78, 10.27], [3.58, 5.25, 10.27], [6.82, 5.31, 10.35], [6.82, 1.71, 10.35], [0.05, 3.51, 11.15], [3.55, 3.51, 11.61], [1.54, 5.57, 11.33], [5.52, 1.45, 11.57], [1.54, 1.46, 11.33], [5.52, 5.58, 11.57], [3.53, 7.03, 12.11], [1.74, 3.51, 12.72], [5.25, 3.51, 12.82], [5.28, 7.03, 12.91], [1.79, 7.02, 12.68], [0.0, 0.0, 13.61], [0.0, 3.51, 14.02], [2.05, 1.47, 14.02], [4.98, 5.56, 14.02], [2.05, 5.56, 14.02], [4.98, 1.47, 14.02], [3.51, 3.51, 14.43], [0.0, 5.27, 15.27], [0.0, 1.76, 15.27], [3.51, 1.76, 15.27], [3.51, 5.27, 15.27], [3.51, 7.03, 16.1], [0.0, 0.0, 16.51], [4.98, 2.05, 16.51], [2.05, 4.98, 16.51], [4.98, 4.98, 16.51], [2.05, 2.05, 16.51], [7.03, 3.51, 16.92], [5.27, 0.0, 17.75], [1.76, 7.03, 17.75], [1.76, 3.51, 17.75], [5.27, 3.51, 17.75], [3.51, 3.51, 18.58], [3.51, 7.03, 18.99], [5.56, 4.98, 18.99], [1.47, 2.05, 18.99], [5.56, 2.05, 18.99], [1.47, 4.98, 18.99], [0.0, 7.03, 19.4], [3.51, 1.76, 20.23], [3.51, 5.27, 20.23], [0.0, 5.27, 20.23], [0.0, 1.76, 20.23], [7.03, 3.51, 21.07], [3.51, 3.51, 21.48], [1.47, 5.56, 21.48], [5.56, 1.47, 21.48], [1.47, 1.47, 21.48], [5.56, 5.56, 21.48], [3.51, 7.03, 21.89], [1.64, 3.53, 22.53], [5.36, 3.49, 22.61], [5.27, 7.02, 22.76], [1.77, 0.01, 22.63], [0.06, 0.0, 23.53], [0.02, 3.55, 23.86], [2.14, 1.66, 23.88], [4.98, 5.59, 24.15], [2.11, 5.4, 23.99], [5.0, 1.53, 24.07], [3.91, 3.54, 25.34], [0.03, 5.33, 25.16], [0.07, 1.75, 25.11], [3.41, 1.77, 25.18], [3.4, 5.31, 25.27], [3.53, 0.06, 26.08], [0.09, 0.04, 26.41], [1.99, 4.99, 26.7], [1.94, 2.1, 26.41], [6.7, 3.49, 26.53], [1.84, 0.2, 27.52], [1.1, 3.54, 27.62], [1.45, 1.99, 28.87], [0.51, 4.61, 29.0], [6.55, 6.13, 41.16], [0.22, 1.21, 39.76], [6.55, 6.13, 38.16], [0.22, 1.21, 36.63], [6.54, 6.13, 35.08], [0.19, 1.22, 33.52], [6.54, 6.2, 31.97], [0.26, 1.3, 30.37], [0.92, 3.32, 41.16], [1.63, 5.42, 39.76], [0.93, 3.32, 38.16], [1.63, 5.42, 36.63], [0.93, 3.32, 35.11], [1.65, 5.42, 33.53], [0.93, 3.31, 32.1], [1.59, 5.37, 30.47], [3.73, 4.72, 41.16], [4.44, 6.83, 39.76], [3.74, 4.72, 38.16], [4.44, 6.83, 36.63], [3.74, 4.71, 35.07], [4.43, 6.83, 33.5], [3.76, 4.64, 31.77], [4.41, 6.83, 30.46], [5.14, 1.91, 41.16], [5.84, 4.02, 39.76], [5.14, 1.91, 38.16], [5.84, 4.02, 36.63], [5.14, 1.92, 35.08], [5.82, 4.04, 33.48], [5.15, 1.99, 31.75], [6.0, 4.15, 30.27], [2.33, 0.51, 41.16], [3.03, 2.61, 39.76], [2.33, 0.51, 38.16], [3.03, 2.61, 36.63], [2.33, 0.51, 35.08], [3.07, 2.6, 33.48], [2.3, 0.46, 31.96], [2.89, 2.5, 30.29]], "relaxed_positions_A": [[4.75, 1.93, 6.84], [4.76, 5.1, 6.85], [5.2, 0.0, 7.78], [4.7, 3.51, 7.73], [3.22, 3.51, 8.93], [3.66, 0.0, 9.14], [5.64, 4.78, 9.13], [5.64, 2.24, 9.12], [6.99, 7.02, 9.47], [3.58, 1.78, 10.27], [3.58, 5.25, 10.27], [6.82, 5.31, 10.35], [6.82, 1.71, 10.35], [0.05, 3.51, 11.15], [3.55, 3.51, 11.61], [1.54, 5.57, 11.33], [5.52, 1.45, 11.57], [1.54, 1.46, 11.33], [5.52, 5.58, 11.57], [3.53, 7.03, 12.11], [1.74, 3.51, 12.72], [5.25, 3.51, 12.82], [5.28, 7.03, 12.91], [1.79, 7.02, 12.68], [0.0, 0.0, 13.61], [0.0, 3.51, 14.02], [2.05, 1.47, 14.02], [4.98, 5.56, 14.02], [2.05, 5.56, 14.02], [4.98, 1.47, 14.02], [3.51, 3.51, 14.43], [0.0, 5.27, 15.27], [0.0, 1.76, 15.27], [3.51, 1.76, 15.27], [3.51, 5.27, 15.27], [3.51, 7.03, 16.1], [0.0, 0.0, 16.51], [4.98, 2.05, 16.51], [2.05, 4.98, 16.51], [4.98, 4.98, 16.51], [2.05, 2.05, 16.51], [7.03, 3.51, 16.92], [5.27, 0.0, 17.75], [1.76, 7.03, 17.75], [1.76, 3.51, 17.75], [5.27, 3.51, 17.75], [3.51, 3.51, 18.58], [3.51, 7.03, 18.99], [5.56, 4.98, 18.99], [1.47, 2.05, 18.99], [5.56, 2.05, 18.99], [1.47, 4.98, 18.99], [0.0, 7.03, 19.4], [3.51, 1.76, 20.23], [3.51, 5.27, 20.23], [0.0, 5.27, 20.23], [0.0, 1.76, 20.23], [7.03, 3.51, 21.07], [3.51, 3.51, 21.48], [1.47, 5.56, 21.48], [5.56, 1.47, 21.48], [1.47, 1.47, 21.48], [5.56, 5.56, 21.48], [3.51, 7.03, 21.89], [1.63, 3.53, 22.5], [5.35, 3.5, 22.61], [5.17, 7.03, 22.86], [1.85, 0.0, 22.78], [0.06, 0.0, 23.55], [0.01, 3.55, 23.83], [2.03, 1.73, 23.86], [5.06, 5.52, 24.15], [2.01, 5.33, 23.97], [5.08, 1.58, 24.07], [3.8, 3.54, 25.07], [0.05, 5.32, 25.1], [0.08, 1.74, 25.04], [3.4, 1.71, 25.08], [3.4, 5.36, 25.16], [3.54, 0.05, 26.12], [0.11, 0.04, 26.34], [2.0, 5.0, 26.66], [1.95, 2.08, 26.38], [6.72, 3.49, 26.48], [1.83, 0.2, 27.43], [1.13, 3.53, 27.52], [1.47, 1.92, 28.83], [0.54, 4.55, 28.96], [6.55, 6.09, 41.15], [0.23, 1.17, 39.76], [6.56, 6.09, 38.15], [0.23, 1.17, 36.62], [6.56, 6.1, 35.03], [0.2, 1.18, 33.47], [6.56, 6.16, 31.91], [0.28, 1.26, 30.31], [0.93, 3.28, 41.15], [1.64, 5.39, 39.76], [0.93, 3.28, 38.15], [1.64, 5.39, 36.62], [0.93, 3.28, 35.06], [1.67, 5.37, 33.47], [0.94, 3.26, 32.02], [1.6, 5.32, 30.42], [3.74, 4.69, 41.15], [4.45, 6.8, 39.76], [3.75, 4.69, 38.15], [4.45, 6.8, 36.62], [3.75, 4.67, 35.02], [4.44, 6.8, 33.44], [3.78, 4.6, 31.72], [4.44, 6.79, 30.42], [5.15, 1.88, 41.15], [5.85, 3.98, 39.76], [5.15, 1.88, 38.15], [5.85, 3.99, 36.62], [5.15, 1.9, 35.02], [5.84, 4.01, 33.43], [5.15, 1.96, 31.7], [6.03, 4.1, 30.19], [2.34, 0.47, 41.15], [3.04, 2.58, 39.76], [2.34, 0.47, 38.15], [3.04, 2.58, 36.62], [2.33, 0.47, 35.02], [3.07, 2.56, 33.42], [2.31, 0.42, 31.89], [2.89, 2.46, 30.23]], "largest_force_eV_per_A": 0.063}, "notes_on_the_results": {"warnings": ["Lu₂Ti₂O₇'s bare levels, and so the dipole, are those of its partly filled plane, and may be far from a real surface's. So may the line-up, where the crystals hardly bond."]}, "run_times": ["structure search with the learned potential PET-MAD and D3 (128 atoms): 400 s on 16 vCPUs (AMD EPYC).", "r²SCAN+rVV10 potentials and edges of a bulk crystal in our DFT code (22 atoms): 30 s on 16 vCPUs (AMD EPYC).", "HSE06 band edges of a bulk crystal in our DFT code (22 atoms): 35 s on 60 vCPUs (AMD EPYC).", "r²SCAN+rVV10 relaxation of a slab in our DFT code, 5 runs (88 to 128 atoms): 245 to 3,219 s each on 16 vCPUs (Intel Xeon).", "r²SCAN+rVV10 single point of a slab in our DFT code, 5 runs (88 to 128 atoms): 315 to 8,353 s each on 16 vCPUs (AMD EPYC, Intel Xeon).", "r²SCAN+rVV10 relaxation of a slab in our DFT code, 2 runs (40 atoms): 47 to 51 s each on 16 vCPUs (Intel Xeon).", "r²SCAN+rVV10 single point of a slab in our DFT code, 2 runs (40 atoms): 77 to 101 s each on 16 vCPUs (Intel Xeon)."]}